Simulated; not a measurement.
{"property": "how strain changes a point defect's energies", "host": "orthorhombic Si2N2O", "formula": "Si2N2O", "defect": "N on a site of O", "symbol": "N_O", "method": "Plane-wave PAW DFT, in a supercell of 160 sites with one k-point away from Γ, Gaussian smearing of 0.01 eV and no symmetry, at 0 K and without vibrations, dispersion or spin–orbit coupling. Each charge starts from its own lowest site, structure and spin, which a search of many sites, rebonded shapes and random moves had found in r²SCAN and HSE06, without strain and with an older build. HSE06 relaxed the atoms to 0.005 eV/Å without strain, and to 0.01 at each strain of the series. DD-r²SCAN and r²SCAN each moved the atoms again, without strain. Each method has its own lattice and elastic constants, and its cutoff's middle is 510 eV in HSE06, 570 eV in DD-r²SCAN and 570 eV in r²SCAN. DD-r²SCAN is a dielectric-dependent global hybrid on r²SCAN, whose 31.1% of exact exchange is the inverse of r²SCAN's optical permittivity. Each relaxed cell was searched for lower electronic states, with an open shell's net spin held. A strained one starts from the unstrained structure and magnetic order, so another form may come lower under strain. Dipoles come from the stress less the perfect supercell's, averaged over the defect's own symmetry. Charged formation energies have Kumagai and Oba's correction, with r²SCAN's static permittivity and its slope in the strain. Their dipoles take the band edge's own slope, in place of the program's estimated offset.", "known_error": "Against measurements, and as a share of their mean size, HSE06 missed the volumes of 12 dopants in Si, Ge, GaAs and diamond by 20% on average, the pressure shifts of 16 levels in Si, Ge, GaAs and InP by 19%, and the traceless dipoles of 6 defects in Si and diamond by 26%, with every clear sign right. Most of those levels' shifts are largely the band's own. No other host was checked, and so no oxide or nitride.", "definitions": "Strain and stress are positive in tension. The conventional cell's a lies along x and its b in the plane of x and y, and tensors are listed as xx, yy, zz, yz, xz and xy. The elastic dipole is minus the formation energy's slope in the strain, with the atoms' chemical potentials fixed. The relaxation volume is that energy's slope in the pressure, where 1 Å³ is 6.24 meV/GPa. It's the crystal's change of volume at a fixed number of sites. An atom's listed neighbours are only its nearest, and may leave out bonds that are over about a tenth longer. A charged defect's values depend on where its electrons go, and have the Fermi level tied to the valence band's top unless they name the conduction band. Where a strain splits either edge, dipoles and slopes take its mean, while the series takes the highest valence state and the lowest conduction one. Under biaxial strain the crystal is a film on the named plane with a free face, and under uniaxial stress a bar along the named direction with free sides, both by linear elasticity. The values hold only for the printed form and its copies under the host's symmetry. Any form on an unlike site or along an unlike bond wasn't strained, though it can lie close in energy and have slopes of the other sign.", "notes": ["All the methods share a supercell and k-point that needn't have the host's symmetry. Where an unpaired electron has nearly equal orbitals to choose from, that can pick one or turn the dipole."], "host_crystal": {"space_group": "Cmc2_1", "a_b_c_Å": {"HSE06": [8.887, 5.506, 4.857], "DD-r²SCAN": [8.832, 5.474, 4.829], "r²SCAN": [8.885, 5.501, 4.856]}, "volume_per_atom_Å3": {"HSE06": 11.88, "DD-r²SCAN": 11.67, "r²SCAN": 11.87}, "bulk_modulus_GPa": {"HSE06": 143, "DD-r²SCAN": 147, "r²SCAN": 134}, "elastic_constants_in_HSE06_GPa": {"C11": 337, "C12": 91, "C13": 59, "C22": 260, "C23": 39, "C33": 337, "C44": 143, "C55": 64, "C66": 80}, "band_gap_eV": {"HSE06": 6.59, "DD-r²SCAN": 8.2, "r²SCAN": 5.63}, "gap_under_pressure_meV_per_GPa": {"HSE06": 57.8, "DD-r²SCAN": 63.2, "r²SCAN": 66.4}, "dipole_to_add_per_unit_charge_for_the_conduction_band_in_HSE06_eV": [11.1, 5.8, 9.1, 0.0, 0.0, 0.0]}, "states": [{"charge": 1, "net_spin_μB": 2, "structure_in_HSE06": {"point_group_within_0.04_Å": "m", "in_words": "One N has 2 Si at 1.78 Å, and lies on a site of O, which in the perfect crystal has 2 neighbours at a mean 1.62 Å. The largest moments, in μB, are 1.37 on N.", "nearest_atoms_Å": ["N 0.00 0.00 0.00", "Si 1.75 0.24 0.16", "Si -1.75 0.24 0.16"]}, "Bader_charges_and_volumes_in_HSE06": "N -1.14 e and 17.9 Å³; the perfect host's N -2.39 e and 17.4 Å³; the perfect host's O -1.69 e and 17.7 Å³; the perfect host's Si +3.24 e and 3.0 Å³", "elastic_dipole_eV": {"HSE06": [0.3, 3.5, 1.5, 0.1, 0.0, 0.0], "DD-r²SCAN": [0.6, 3.6, 1.3, 0.2, 0.0, 0.0], "r²SCAN": [-0.2, 2.1, 1.1, 0.1, 0.0, 0.0]}, "relaxation_volume_Å3": {"HSE06": 2.3, "DD-r²SCAN": 2.3, "r²SCAN": 1.4}, "relaxation_volume_with_the_Fermi_level_at_the_conduction_band_Å3": {"HSE06": 11.5, "DD-r²SCAN": 12.4, "r²SCAN": 12.1}, "slopes_of_the_formation_energy": {"meV_per_%_of_biaxial_strain": {"(0 0 1)": {"HSE06": -34, "DD-r²SCAN": -38, "r²SCAN": -17}}, "meV_per_%_of_strain_under_uniaxial_stress": {"[1 0 0]": {"HSE06": 11, "DD-r²SCAN": 7, "r²SCAN": 10}}}}, {"charge": 0, "net_spin_μB": 1, "structure_in_HSE06": {"point_group_within_0.04_Å": "m", "in_words": "One N has 2 Si at 1.70 Å, and lies 0.23 Å from a site of O, which in the perfect crystal has 2 neighbours at a mean 1.62 Å. The largest moments, in μB, are 0.71 on N.", "nearest_atoms_Å": ["N 0.00 0.00 0.00", "Si 1.63 -0.22 0.43", "Si -1.63 -0.22 0.43"]}, "Bader_charges_and_volumes_in_HSE06": "N -1.69 e and 19.4 Å³", "elastic_dipole_eV": {"HSE06": [4.1, 2.8, 1.3, -0.3, 0.0, 0.0], "DD-r²SCAN": [4.6, 2.8, 1.3, -0.2, 0.0, 0.0], "r²SCAN": [4.0, 2.8, 1.5, -0.3, 0.0, 0.0]}, "relaxation_volume_Å3": {"HSE06": 2.9, "DD-r²SCAN": 3.0, "r²SCAN": 3.3}, "slopes_of_the_formation_energy": {"meV_per_%_of_biaxial_strain": {"(0 0 1)": {"HSE06": -64, "DD-r²SCAN": -70, "r²SCAN": -65}}, "meV_per_%_of_strain_under_uniaxial_stress": {"[1 0 0]": {"HSE06": -30, "DD-r²SCAN": -35, "r²SCAN": -30}}}}, {"charge": -1, "net_spin_μB": 0, "structure_in_HSE06": {"point_group_within_0.1_Å": "m", "in_words": "One N has 2 Si at 1.61 Å, and lies 0.19 Å from a site of O, which in the perfect crystal has 2 neighbours at a mean 1.62 Å.", "nearest_atoms_Å": ["N 0.00 0.00 0.00", "Si 1.52 0.42 0.34", "Si -1.52 0.41 0.34"]}, "Bader_charges_and_volumes_in_HSE06": "N -2.33 e and 22.6 Å³", "elastic_dipole_eV": {"HSE06": [9.8, 0.9, 2.4, 0.6, 0.0, 0.0], "DD-r²SCAN": [10.5, 1.0, 2.4, 0.6, 0.0, 0.0], "r²SCAN": [10.0, 1.4, 2.8, 0.6, 0.0, 0.0]}, "relaxation_volume_Å3": {"HSE06": 4.1, "DD-r²SCAN": 4.2, "r²SCAN": 4.9}, "relaxation_volume_with_the_Fermi_level_at_the_conduction_band_Å3": {"HSE06": -5.2, "DD-r²SCAN": -5.9, "r²SCAN": -5.7}, "slopes_of_the_formation_energy": {"meV_per_%_of_biaxial_strain": {"(0 0 1)": {"HSE06": -100, "DD-r²SCAN": -108, "r²SCAN": -107}}, "meV_per_%_of_strain_under_uniaxial_stress": {"[1 0 0]": {"HSE06": -91, "DD-r²SCAN": -98, "r²SCAN": -92}}}}], "levels": [{"transition": "(+1/0)", "notes": ["In r²SCAN it lies outside the gap."], "above_the_valence_band_eV": {"HSE06": 0.28, "DD-r²SCAN": 1.09, "r²SCAN": -0.16}, "growth_of_its_distance_from_the_valence_band_meV_per_GPa": {"HSE06": 4, "DD-r²SCAN": 5, "r²SCAN": 12}, "growth_of_its_distance_from_the_conduction_band_meV_per_GPa": {"HSE06": 54, "DD-r²SCAN": 59, "r²SCAN": 55}}, {"transition": "(0/-1)", "above_the_valence_band_eV": {"HSE06": 2.1, "DD-r²SCAN": 3.09, "r²SCAN": 1.49}, "growth_of_its_distance_from_the_valence_band_meV_per_GPa": {"HSE06": 7, "DD-r²SCAN": 8, "r²SCAN": 10}, "growth_of_its_distance_from_the_conduction_band_meV_per_GPa": {"HSE06": 51, "DD-r²SCAN": 56, "r²SCAN": 56}}], "agreement_of_the_methods": "Each of the defect's volumes and slopes has 3 methods. Of the 15 that aren't close to zero, they agree on every sign, and their range is a median 12% of the largest size. They agree on the order of the charges' volumes.", "series_in_HSE06": {"hydrostatic_pressure": {"volume_change_%": [-1.5, 0.0, 1.5], "pressure_GPa": [2.08, 0.0, -2.21], "band_gap_eV": [6.716, 6.587, 6.467], "charge_+1": {"change_in_formation_energy_meV": [22, 0, -33], "the_same_at_the_conduction_band_meV": [150, 0, -154], "mean_distance_from_N_to_its_2_nearest_Si_Å": [1.768, 1.776, 1.785]}, "charge_0": {"change_in_formation_energy_meV": [39, 0, -39], "mean_distance_from_N_to_its_2_nearest_Si_Å": [1.693, 1.696, 1.699]}, "charge_-1": {"change_in_formation_energy_meV": [58, 0, -52], "mean_distance_from_N_to_its_2_nearest_Si_Å": [1.614, 1.614, 1.614]}, "(+1/0)_above_the_valence_band_eV": [0.295, 0.278, 0.272], "(0/-1)_above_the_valence_band_eV": [2.118, 2.099, 2.086]}, "biaxial_strain_on_(0 0 1)": {"strain_%": [-2.0, -1.0, 0.0, 1.0, 2.0], "stress_GPa": [-6.86, -3.59, 0.0, 3.87, 7.85], "volume_change_per_unit_strain": 1.71, "band_gap_eV": [6.892, 6.735, 6.587, 6.447, 6.306], "rise_of_the_valence_top_beyond_its_mean_slope_meV": [-27, -7, 0, -6, -22], "charge_+1": {"change_in_formation_energy_meV": [11, 18, 0, -43, -107], "the_same_at_the_conduction_band_meV": [316, 165, 0, -183, -388], "mean_distance_from_N_to_its_2_nearest_Si_Å": [1.751, 1.762, 1.776, 1.794, 1.814]}, "charge_0": {"change_in_formation_energy_meV": [127, 64, 0, -65, -130], "mean_distance_from_N_to_its_2_nearest_Si_Å": [1.686, 1.69, 1.696, 1.703, 1.712]}, "charge_-1": {"change_in_formation_energy_meV": [226, 106, 0, -95, -184], "mean_distance_from_N_to_its_2_nearest_Si_Å": [1.613, 1.613, 1.614, 1.616, 1.619]}, "(+1/0)_above_the_valence_band_eV": [0.394, 0.324, 0.278, 0.256, 0.255], "(0/-1)_above_the_valence_band_eV": [2.198, 2.142, 2.099, 2.069, 2.046]}, "uniaxial_stress_along_[1 0 0]": {"strain_%": [-1.0, 0.0, 1.0], "stress_GPa": [-2.97, 0.0, 3.0], "volume_change_per_unit_strain": 0.53, "band_gap_eV": [6.659, 6.587, 6.501], "charge_+1": {"change_in_formation_energy_meV": [-14, 0, 10], "the_same_at_the_conduction_band_meV": [58, 0, -76], "mean_distance_from_N_to_its_2_nearest_Si_Å": [1.766, 1.776, 1.787]}, "charge_0": {"change_in_formation_energy_meV": [29, 0, -31], "mean_distance_from_N_to_its_2_nearest_Si_Å": [1.691, 1.696, 1.701]}, "charge_-1": {"change_in_formation_energy_meV": [90, 0, -92], "mean_distance_from_N_to_its_2_nearest_Si_Å": [1.612, 1.614, 1.616]}, "(+1/0)_above_the_valence_band_eV": [0.321, 0.278, 0.237], "(0/-1)_above_the_valence_band_eV": [2.16, 2.099, 2.038]}}, "run_times": ["HSE06 relaxation and search for lower states of the perfect supercell, in the DFT code (160 atoms): 24 s on one H200.", "HSE06 relaxation and search for lower states, in the DFT code, 3 runs (160 atoms): 27 to 33 s each on one H200.", "HSE06 relaxations and searches for lower states under strain of the perfect supercell, in the DFT code, 3 runs (160 atoms): 44 to 80 s each on one H200.", "HSE06 relaxations and searches for lower states under strain, in the DFT code, 3 runs (160 atoms): 134 to 163 s each on one H200.", "DD-r²SCAN relaxation and search for lower states of the perfect supercell, in the DFT code (160 atoms): 47 s on one H200.", "DD-r²SCAN relaxation and search for lower states, in the DFT code, 3 runs (160 atoms): 30 to 44 s each on one H200.", "r²SCAN relaxation and search for lower states of the perfect supercell, in the DFT code (160 atoms): 101 s on 8 vCPUs (AMD EPYC).", "r²SCAN relaxation and search for lower states, in the DFT code, 3 runs (160 atoms): 143 to 242 s each on 8 vCPUs (AMD EPYC, Intel Xeon)."]}